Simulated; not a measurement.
{"material": "P-42₁c Pd₄S(110) on P6₃/m Si₃N₄(10-10)", "family": "metals on semiconductors and insulators", "design": {"substrate": "Si3N4", "film": "Pd4S", "fit": 1}, "method": "One abrupt interface between two stoichiometric slabs in vacuum, at 0 K, with the film strained to the substrate. Indices are on the axes of each space group's standard setting. Each crystal was relaxed beforehand in r²SCAN+rVV10 in VASP. The learned potential PET-MAD ranked its faces and endings, and with D3 chose the arrangement, and but for magnetic metals and some other magnets set the film's thinning and inner displacements and each slab's far face, which DFT holds as they are. r²SCAN+rVV10 in our DFT code (PAW, 480 eV, dipole correction) relaxed up to 6 Å on each side of the interface, and the same atoms of each slab alone, for up to three pairs of endings. The values are those of the pair with the highest work of separation less the cost of its two cuts, which is the potential's less what the bare slabs gain in DFT. Band edges are those of the unstrained bulk crystals in HSE06, plus any spin–orbit shift from r²SCAN in VASP, lined up by the atoms' potentials in each slab's middle, and followed to the interface along any field there.", "check_against_measurements": {"summary": "The barriers were compared with published measurements on 249 pairs, whatever face was measured and with a pair's two barriers related by its measured gap, and were 0.45 eV off for electrons and 0.53 for holes (root mean square), with the largest misses on wide gaps. Their differences between two substrates under one metal beat predicting none, though for electrons only narrowly without the gaps of over 5 eV, but those between two metals on one substrate didn't: they were 0.44 eV off against 0.38, though 70% of those measured at 0.2 eV or more had the right sign. The works were compared with those of 62 pairs, mostly from liquid drops on ceramics or glass and then raised by 28% (the median by which the solid metals' calculated surface energies exceed their liquids' measured surface tensions), and were 0.76 J/m² too high on average, most of all on nitrides, SiC and diamond, and their differences were worse than predicting none (1.04 against 0.54 J/m²). The dipole is unchecked. Where two metals' barriers were calculated to differ by 0.65 eV or more, the measured difference was typically a third of that, so a ranking of metals is the calculation's, and may not hold in real contacts. The 25 electron barriers that were calculated at 0.6 eV or less, with 1.5 eV or more for holes, were 0.5 eV too low on average. About a fifth of the library was added after this comparison: most of its magnets, ordered alloys and semimetals, every crystal of over 24 atoms, and those with Pr, Nd or a noble gas. Eleven electron barriers with those metals, seven of them Cr's, were then 0.77 eV off, or 0.43 without Cr on BN, which was 2.2 eV too low. Three more were stopped unfinished.", "properties": {"electron barrier": {"bar": "missed, with an error in a change of substrate of 0.63 eV, against a bar of 0.40 and 1.31 for predicting no change", "least_change_taken_as_resolved": "0.65 eV"}, "hole barrier": {"bar": "missed, with an error in a change of substrate of 0.80 eV, against a bar of 0.40 and 1.71 for predicting no change", "least_change_taken_as_resolved": "0.8 eV"}}, "failed": {"a barrier's change between two metals on one substrate": "an error of 0.44 eV, against a bar of 0.40 and 0.38 for predicting no change", "work of separation": "an error in a change of 1.04 J/m², against a bar of 0.45 and 0.54 for predicting no change"}}, "known_limit": "Against measurements of liquid metals on crystals with a gap, this method's works of separation did worse than predicting no change. They are those of ideal, clean faces, and can be many times the measured ones, above all on diamond, SiC and nitrides.", "warnings": ["Nothing tests how far the two crystals would react in time, or whether this interface could be grown. Other faces, endings or oxygen contents can give very different values."], "caution": "Some of these results are doubtful; see the notes after them.", "substrate": {"formula": "Si3N4", "space_group": "P6_3/m", "lattice_lengths_A": [7.597, 7.597, 2.903], "face": "(10-10)", "cells_in_the_ending": 1, "outer_planes_before_relaxing": "Si, N₃ at 0.6 Å, Si at 1.1 Å, Si at 1.5 Å", "on_the_relaxed_bare_face": "each element's outermost atom lies at a depth of 0.0 Å for N and 0.1 Å for Si", "hse06_gap_eV": 5.79, "r2scan_rvv10_gap_without_spin_orbit_coupling_eV": 4.97, "spin_orbit_coupling_included": false, "bare_ionisation_energy_eV": 7.53, "bare_electron_affinity_eV": 1.74}, "film": {"formula": "Pd4S", "space_group": "P-42_1c", "lattice_lengths_A": [5.136, 5.136, 5.599], "face": "(110)", "cells_in_the_ending": 1, "outer_planes_before_relaxing": "Pd₂, Pd₂ at 0.6 Å, Pd₂ at 1.7 Å, S₂ at 2.1 Å", "on_the_relaxed_bare_face": "each element's outermost atom lies at a depth of 0.0 Å for Pd and 1.5 Å for S", "note": "The lattice lengths are the unstrained crystal's, and the bare levels the strained film's.", "bare_work_function_eV": 4.9}, "fit": "1 cell of Pd₄S(110) on 2 of Si₃N₄(10-10), with [001] along [0001], in 44.1 Å² and 124 atoms; the film is strained by +4.6% and +3.7% in the plane and −4.5% along its normal", "values": {"electron_barrier_eV": 3.85, "hole_barrier_eV": 1.94, "work_of_separation_J_per_m2": 2.68, "shortest_distance_across_A": 2.15, "interface_dipole_eV": -0.69}, "standard_errors": {}, "definitions": {"electron_barrier_eV": "The substrate's conduction edge less the Fermi level.", "hole_barrier_eV": "The Fermi level less the substrate's valence edge.", "work_of_separation_J_per_m2": "The energy to part the interface into two relaxed slabs, with the film still strained.", "shortest_distance_across_A": "The shortest distance between an atom of the substrate and one of the film.", "interface_dipole_eV": "How far joining raises the film's levels against the substrate's, from where a common vacuum level puts them."}, "search": ["the learned potential PET-MAD, with D3's dispersion, relaxed 32 placings of 2 pairs of endings, and has a work of separation of 2.65 J/m² for this one", "Si₃N₄ ends, before relaxing and in one cell of its face, in Si, N₃ at 0.6 Å, Si at 1.1 Å, Si at 1.5 Å", "Pd₄S ends, before relaxing and in one cell of its face, in Pd₂, Pd₂ at 0.6 Å, Pd₂ at 1.7 Å, S₂ at 2.1 Å"], "other_endings": ["in the same DFT with Pd₄S ending in Pd₂, S₂ at 0.4 Å, Pd₂ at 0.9 Å, Pd₂ at 1.9 Å, which ranks 0.62 J/m² behind: electron barrier 4.21 eV, hole barrier 1.58 eV, dipole −0.78 eV and work of separation 2.04 J/m², with a bare work function of 5.17 eV for Pd₄S and Pd–N nearest across (its joined cell's furthest atom, of Pd, moved 1.22 Å; less sure, for a field in a slab, states deep in a bare slab's gap and a rearranged joined cell)"], "bonding": "shortest distance across 2.15 Å (Pd–N, the film's atom first); contacts within 1.17 times their covalent radii and 0.7 Å of both atoms' shortest: Pd–N 11.3 per nm² at 2.15–2.36 Å, Pd–Si 6.8 per nm² at 2.29–2.49 Å", "structure": {"cell_A": [[5.805, 0.0, 0.0], [0.0, 7.597, 0.0], [0.0, 0.0, 44.8]], "symbols": "Si N N N Si Si N N Si Si N N N Si Si N N N Si Si N N Si Si N N N Si Si N N N Si Si N N Si Si N N N Si Si N N N Si Si N N Si Si N N N Si Si N N N Si Si N N Si Si N N N Si Si N N N Si Si N N Si Si N N N Si Pd Pd S S Pd Pd Pd Pd Pd Pd Pd Pd S S Pd Pd Pd Pd Pd Pd Pd Pd S S Pd Pd Pd Pd Pd Pd Pd Pd S S Pd Pd Pd Pd Pd Pd", "substrate_atoms": 84, "positions_from_the_learned_potential_A": [[0.72, 7.37, 6.78], [2.18, 3.79, 6.6], [2.18, 6.57, 6.72], [0.73, 1.39, 6.9], [2.18, 2.33, 7.31], [2.18, 5.01, 7.67], [0.73, 5.27, 8.63], [2.18, 2.35, 9.06], [0.73, 2.41, 10.0], [0.72, 5.4, 10.36], [2.18, 6.23, 10.81], [0.73, 1.01, 11.02], [0.73, 3.8, 11.03], [2.18, 0.22, 11.52], [0.73, 3.58, 12.75], [2.18, 7.6, 13.23], [2.18, 2.78, 13.25], [0.73, 5.17, 13.45], [2.18, 6.0, 13.9], [2.18, 1.38, 14.27], [0.73, 1.41, 15.22], [2.18, 6.19, 15.62], [0.73, 6.22, 16.57], [0.73, 1.59, 16.95], [2.18, 2.43, 17.4], [0.73, 4.82, 17.6], [0.73, 0.0, 17.62], [2.18, 4.01, 18.1], [0.73, 7.38, 19.33], [2.18, 3.79, 19.81], [2.18, 6.57, 19.82], [0.73, 1.36, 20.07], [2.18, 2.21, 20.5], [2.18, 5.17, 20.83], [0.72, 5.21, 21.77], [2.18, 2.42, 22.22], [0.72, 2.47, 23.16], [0.73, 5.36, 23.49], [2.18, 6.24, 23.86], [0.74, 1.02, 24.11], [0.7, 3.81, 24.21], [2.17, 0.21, 24.59], [3.63, 7.37, 6.78], [5.08, 3.79, 6.6], [5.08, 6.57, 6.72], [3.63, 1.39, 6.9], [5.08, 2.33, 7.31], [5.08, 5.01, 7.67], [3.63, 5.27, 8.63], [5.08, 2.35, 9.06], [3.63, 2.41, 10.0], [3.63, 5.4, 10.36], [5.08, 6.23, 10.81], [3.63, 1.01, 11.02], [3.63, 3.8, 11.03], [5.08, 0.22, 11.52], [3.63, 3.58, 12.75], [5.08, 7.6, 13.23], [5.08, 2.78, 13.25], [3.63, 5.17, 13.45], [5.08, 6.0, 13.9], [5.08, 1.38, 14.27], [3.63, 1.41, 15.22], [5.08, 6.19, 15.62], [3.63, 6.22, 16.57], [3.63, 1.59, 16.95], [5.08, 2.43, 17.4], [3.63, 4.82, 17.6], [3.63, 0.0, 17.62], [5.08, 4.01, 18.1], [3.63, 7.38, 19.33], [5.08, 3.79, 19.8], [5.08, 6.57, 19.82], [3.63, 1.36, 20.06], [5.08, 2.21, 20.5], [5.08, 5.17, 20.83], [3.63, 5.2, 21.78], [5.07, 2.42, 22.22], [3.62, 2.46, 23.19], [3.63, 5.37, 23.49], [5.09, 6.24, 23.91], [3.63, 1.02, 24.17], [3.6, 3.82, 24.25], [5.11, 0.26, 24.67], [0.18, 1.34, 38.18], [3.09, 0.95, 38.18], [3.77, 3.17, 38.2], [0.88, 6.72, 38.2], [5.66, 4.57, 37.93], [2.75, 5.3, 37.92], [1.89, 2.95, 36.66], [4.8, 6.93, 36.66], [1.8, 7.26, 36.14], [4.7, 2.62, 36.14], [0.35, 5.04, 35.13], [3.26, 4.83, 35.12], [3.66, 7.01, 34.67], [0.76, 2.86, 34.68], [5.72, 0.76, 34.33], [2.82, 1.51, 34.33], [1.82, 6.42, 33.24], [4.73, 3.44, 33.24], [1.82, 3.43, 32.71], [4.73, 6.44, 32.72], [0.05, 1.42, 31.64], [2.95, 0.85, 31.63], [3.67, 3.02, 31.25], [0.78, 6.84, 31.25], [0.06, 4.66, 30.86], [2.97, 5.21, 30.86], [1.87, 2.77, 29.69], [4.78, 7.14, 29.79], [1.78, 7.4, 29.27], [4.81, 2.57, 29.24], [0.48, 5.03, 28.28], [3.38, 4.69, 28.15], [3.64, 7.03, 27.88], [0.77, 2.92, 27.52], [5.59, 0.84, 27.14], [2.89, 1.58, 27.31], [1.79, 6.66, 26.52], [4.98, 3.4, 25.9], [2.15, 3.74, 25.83], [4.78, 6.09, 26.16]], "relaxed_positions_A": [[0.72, 7.37, 6.78], [2.18, 3.79, 6.6], [2.18, 6.57, 6.72], [0.73, 1.39, 6.9], [2.18, 2.33, 7.31], [2.18, 5.01, 7.67], [0.73, 5.27, 8.63], [2.18, 2.35, 9.06], [0.73, 2.41, 10.0], [0.72, 5.4, 10.36], [2.18, 6.23, 10.81], [0.73, 1.01, 11.02], [0.73, 3.8, 11.03], [2.18, 0.22, 11.52], [0.73, 3.58, 12.75], [2.18, 7.6, 13.23], [2.18, 2.78, 13.25], [0.73, 5.17, 13.45], [2.18, 6.0, 13.9], [2.18, 1.38, 14.27], [0.73, 1.41, 15.22], [2.18, 6.19, 15.62], [0.73, 6.22, 16.57], [0.73, 1.59, 16.95], [2.18, 2.43, 17.4], [0.73, 4.82, 17.6], [0.73, 0.0, 17.62], [2.18, 4.01, 18.1], [0.73, 7.38, 19.33], [2.18, 3.8, 19.81], [2.18, 6.57, 19.83], [0.73, 1.37, 20.03], [2.18, 2.21, 20.48], [2.18, 5.18, 20.86], [0.72, 5.21, 21.8], [2.18, 2.39, 22.2], [0.73, 2.42, 23.15], [0.73, 5.31, 23.54], [2.17, 6.17, 23.96], [0.75, 0.95, 24.06], [0.7, 3.74, 24.22], [2.18, 0.2, 24.63], [3.63, 7.37, 6.78], [5.08, 3.79, 6.6], [5.08, 6.57, 6.72], [3.63, 1.39, 6.9], [5.08, 2.33, 7.31], [5.08, 5.01, 7.67], [3.63, 5.27, 8.63], [5.08, 2.35, 9.06], [3.63, 2.41, 10.0], [3.63, 5.4, 10.36], [5.08, 6.23, 10.81], [3.63, 1.01, 11.02], [3.63, 3.8, 11.03], [5.08, 0.22, 11.52], [3.63, 3.58, 12.75], [5.08, 7.6, 13.23], [5.08, 2.78, 13.25], [3.63, 5.17, 13.45], [5.08, 6.0, 13.9], [5.08, 1.38, 14.27], [3.63, 1.41, 15.22], [5.08, 6.19, 15.62], [3.63, 6.22, 16.57], [3.63, 1.59, 16.95], [5.08, 2.43, 17.4], [3.63, 4.82, 17.6], [3.63, 0.0, 17.62], [5.08, 4.01, 18.1], [3.63, 7.38, 19.33], [5.08, 3.8, 19.81], [5.08, 6.57, 19.83], [3.63, 1.37, 20.03], [5.08, 2.21, 20.48], [5.08, 5.18, 20.85], [3.63, 5.21, 21.8], [5.07, 2.4, 22.2], [3.63, 2.41, 23.16], [3.63, 5.32, 23.54], [5.09, 6.18, 23.99], [3.64, 0.95, 24.12], [3.6, 3.75, 24.25], [5.12, 0.24, 24.71], [0.17, 1.25, 38.17], [3.07, 0.86, 38.16], [3.76, 3.08, 38.18], [0.86, 6.63, 38.18], [5.64, 4.49, 37.91], [2.73, 5.22, 37.91], [1.88, 2.86, 36.64], [4.78, 6.84, 36.64], [1.79, 7.17, 36.12], [4.69, 2.53, 36.12], [0.34, 4.95, 35.11], [3.24, 4.74, 35.11], [3.64, 6.93, 34.66], [0.74, 2.77, 34.66], [5.71, 0.68, 34.32], [2.81, 1.42, 34.31], [1.81, 6.33, 33.23], [4.71, 3.36, 33.22], [1.81, 3.34, 32.7], [4.72, 6.35, 32.7], [0.03, 1.33, 31.62], [2.93, 0.76, 31.62], [3.66, 2.94, 31.23], [0.76, 6.76, 31.23], [0.05, 4.58, 30.84], [2.96, 5.12, 30.84], [1.83, 2.66, 29.62], [4.74, 7.14, 29.82], [1.7, 7.39, 29.23], [4.77, 2.41, 29.21], [0.45, 5.07, 28.3], [3.37, 4.51, 28.14], [3.56, 6.8, 28.0], [0.72, 2.96, 27.52], [5.78, 0.83, 27.04], [3.01, 1.31, 27.23], [1.82, 6.44, 26.44], [4.92, 3.37, 25.93], [2.17, 3.52, 25.83], [4.71, 6.1, 26.22]], "largest_force_eV_per_A": 0.047}, "notes_on_the_results": {"warnings": ["The slab of Si₃N₄ carries a field, by which its levels are put 0.27 eV higher at the interface than in its middle. The values are less sure for that.", "Alone, the slab of Si₃N₄ has states deep in its gap, as a face that isn't fully reconstructed does. Its bare levels, the dipole and the work may therefore be far from a real surface's, and so may the line-up where the crystals hardly bond."]}, "run_times": ["structure search with the learned potential PET-MAD and D3 (124 atoms): 583 s on 16 vCPUs (AMD EPYC).", "r²SCAN+rVV10 potentials and edges of a bulk crystal in our DFT code (14 atoms): 7 s on 16 vCPUs (AMD EPYC).", "HSE06 band edges of a bulk crystal in our DFT code (14 atoms): 12 s on 16 vCPUs (AMD EPYC).", "r²SCAN+rVV10 relaxation of a slab in our DFT code, 5 runs (40 to 124 atoms): 71 to 764 s each on 16 vCPUs (AMD EPYC).", "r²SCAN+rVV10 single point of a slab in our DFT code, 5 runs (40 to 124 atoms): 42 to 345 s each on 16 vCPUs (AMD EPYC, Intel Xeon)."]}